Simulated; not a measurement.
{"material": "R-3m RbHoSe₂(0001) on P4/nmm Ba₂OTe(001)", "family": "junctions of semiconductors and insulators", "design": {"substrate": "Ba2OTe", "film": "RbHoSe2", "fit": 1}, "method": "One abrupt interface between two stoichiometric slabs in vacuum, at 0 K, with the film strained to the substrate. Indices are on the axes of each space group's standard setting. Each crystal was relaxed beforehand in r²SCAN+rVV10 in VASP. The learned potential PET-MAD ranked its faces and endings, and with D3 chose the arrangement, and but for magnetic metals and some other magnets set the film's thinning and inner displacements and each slab's far face, which DFT holds as they are. r²SCAN+rVV10 in our DFT code (PAW, 480 eV, dipole correction) relaxed up to 6 Å on each side of the interface, and the same atoms of each slab alone, for up to three pairs of endings. The values are those of the pair with the highest work of separation less the cost of its two cuts, which is the potential's less what the bare slabs gain in DFT. Band edges are those of the unstrained bulk crystals in HSE06, plus any spin–orbit shift from r²SCAN in VASP, lined up by the atoms' potentials in each slab's middle, and followed to the interface along any field there.", "check_against_measurements": {"summary": "The valence offsets were compared with published measurements on 103 pairs, whatever face was measured, and the conduction offsets on 40, many of them derived from measured gaps. They were 0.91 and 0.93 eV off (root mean square). Half of the valence offsets were within 0.38 eV, but 19 missed by over 1 eV, and the worst by 3.9 eV. Sorted afterwards, those with a face that is said to be made neutral by a partly filled plane, or with a warning of a field, did no better than predicting no change, and those with a gap of over 6 eV were about 1.2 eV off. The work and the dipole are unchecked. About a fifth of the library was added after this comparison: most of its magnets, ordered alloys and semimetals, every crystal of over 24 atoms, and those with Pr, Nd or a noble gas.", "properties": {"valence offset": {"bar": "missed, with a mean error in a change of 0.92 eV, against a bar of 0.35 and 1.76 for predicting no change", "least_change_taken_as_resolved": "0.95 eV"}, "conduction offset": {"bar": "missed, with a mean error in a change of 0.70 eV, against a bar of 0.35 and 1.42 for predicting no change", "least_change_taken_as_resolved": "0.95 eV"}}}, "known_limit": "Where our DFT code holds a lanthanide's 4f shell in the core, it uses pslibrary's PAW files with an added f projector. That projector was set by agreement with VASP, so a repeat in VASP isn't wholly independent.", "warnings": ["The 4f electrons of Ho are held in the core, as for a trivalent atom, by pslibrary's PAW files with an added f projector that was set by agreement with VASP.", "Nothing tests how far the two crystals would react in time, or whether this interface could be grown. Other faces, endings or oxygen contents can give very different values."], "caution": "Some of these results are doubtful; see the notes after them.", "substrate": {"formula": "Ba2OTe", "space_group": "P4/nmm", "lattice_lengths_A": [5.042, 5.042, 9.982], "face": "(001)", "cells_in_the_ending": 1, "outer_planes_before_relaxing": "Ba, Te at 0.4 Å, O at 2.4 Å", "on_the_relaxed_bare_face": "each element's outermost atom lies at a depth of 0.0 Å for Ba, 0.3 Å for Te and 2.4 Å for O", "hse06_gap_eV": 2.42, "r2scan_rvv10_gap_without_spin_orbit_coupling_eV": 2.1, "spin_orbit_coupling_included": true, "bare_ionisation_energy_eV": 4.44, "bare_electron_affinity_eV": 2.03}, "film": {"formula": "RbHoSe2", "space_group": "R-3m", "lattice_lengths_A": [4.176, 4.176, 23.696], "face": "(0001)", "cells_in_the_ending": 2, "outer_planes_before_relaxing": "Rb, Se₂ at 2.4 Å", "on_the_relaxed_bare_face": "each element's outermost atom lies at a depth of 0.0 Å for Rb, 2.0 Å for Se and 3.6 Å for Ho", "note": "The lattice lengths are the unstrained crystal's, and the bare levels the strained film's.", "hse06_gap_eV": 2.56, "r2scan_rvv10_gap_without_spin_orbit_coupling_eV": 2.26, "spin_orbit_coupling_included": true, "bare_ionisation_energy_eV": 1.91, "bare_electron_affinity_eV": -0.66}, "fit": "10 cells of RbHoSe₂(0001) on 6 of Ba₂OTe(001), with [1-540] along [120], in 152.5 Å² and 216 atoms; the film is strained by +2.4% and −1.4% in the plane and −0.9% along its normal", "values": {"valence_offset_eV": 1.95, "conduction_offset_eV": 2.1, "work_of_separation_J_per_m2": 0.18, "shortest_distance_across_A": 3.66, "interface_dipole_eV": -0.59, "alignment": "staggered (type II), with the lower conduction edge in Ba₂OTe and the higher valence edge in RbHoSe₂"}, "standard_errors": {}, "definitions": {"valence_offset_eV": "The film's valence edge less the substrate's.", "conduction_offset_eV": "The film's conduction edge less the substrate's.", "work_of_separation_J_per_m2": "The energy to part the interface into two relaxed slabs, with the film still strained.", "shortest_distance_across_A": "The shortest distance between an atom of the substrate and one of the film.", "interface_dipole_eV": "How far joining raises the film's levels against the substrate's, from where a common vacuum level puts them."}, "search": ["the learned potential PET-MAD, with D3's dispersion, relaxed 32 placings, and has a work of separation of 0.19 J/m² for this one", "Ba₂OTe ends, before relaxing and in one cell of its face, in Ba, Te at 0.4 Å, O at 2.4 Å", "RbHoSe₂(0001) is made neutral by a partly filled outer plane, and ends, before relaxing and in 2 cells of its face, in Rb, Se₂ at 2.4 Å", "the potential has no spin, and was given Y in place of Ho"], "other_endings": [], "bonding": "shortest distance across 3.66 Å (Rb–Ba, the film's atom first); contacts within 1.17 times their covalent radii and 0.7 Å of both atoms' shortest: Rb–Ba 5.2 per nm² at 3.66–4.32 Å, Rb–Te 3.3 per nm² at 3.69–4.03 Å", "structure": {"cell_A": [[5.042, 10.083, 0.0], [-10.083, 10.083, 0.0], [0.0, 0.0, 56.0]], "symbols": "Ba Te O Ba Ba O Te Ba Ba Te O Ba Ba O Te Ba Ba Te O Ba Ba O Te Ba Ba Te O Ba Ba O Te Ba Ba Te O Ba Ba O Te Ba Ba Te O Ba Ba O Te Ba Ba Te O Ba Ba O Te Ba Ba Te O Ba Ba O Te Ba Ba Te O Ba Ba O Te Ba Ba Te O Ba Ba O Te Ba Ba Te O Ba Ba O Te Ba Ba Te O Ba Ba O Te Ba Rb Se Se Ho Ho Se Se Rb Rb Se Se Ho Ho Se Se Rb Rb Se Se Ho Ho Se Se Rb Rb Se Se Ho Ho Se Se Rb Rb Se Se Ho Ho Se Se Rb Rb Se Se Ho Ho Se Se Rb Rb Se Se Ho Ho Se Se Rb Rb Se Se Ho Ho Se Se Rb Rb Se Se Ho Ho Se Se Rb Rb Se Se Ho Ho Se Se Rb Rb Se Se Ho Ho Se Se Rb Rb Se Se Ho Ho Se Se Rb Rb Se Se Ho Ho Se Se Rb Rb Se Se Ho Ho Se Se Rb Rb Se Se Ho Ho Se Se Rb", "substrate_atoms": 96, "positions_from_the_learned_potential_A": [[-5.04, 7.57, 6.76], [-2.52, 5.04, 7.08], [-5.04, 7.57, 9.14], [-0.01, 15.13, 10.05], [-2.53, 7.56, 10.04], [-2.52, 5.04, 10.92], [-5.04, 7.56, 13.01], [-2.52, 5.04, 13.36], [-5.04, 7.56, 16.68], [-2.52, 5.04, 17.03], [-5.04, 7.56, 19.12], [-5.05, 5.05, 19.99], [-2.52, 7.59, 19.96], [-2.5, 5.09, 20.85], [-5.0, 7.63, 23.07], [-2.38, 5.11, 23.18], [-5.04, 12.61, 6.76], [-2.52, 10.09, 7.08], [-5.04, 12.61, 9.14], [-5.05, 10.08, 10.05], [-2.53, 12.6, 10.04], [-2.52, 10.08, 10.92], [-5.04, 12.6, 13.01], [-2.52, 10.08, 13.36], [-5.04, 12.6, 16.68], [-2.52, 10.08, 17.03], [-5.04, 12.6, 19.12], [-5.04, 10.09, 20.06], [-2.52, 12.62, 19.97], [-2.48, 10.12, 20.92], [-5.07, 12.51, 23.02], [-2.34, 10.15, 23.29], [-5.04, 17.65, 6.76], [-2.52, 15.13, 7.08], [-5.04, 17.65, 9.14], [-5.05, 15.13, 10.05], [-2.53, 17.65, 10.04], [-2.52, 15.13, 10.92], [-5.04, 17.65, 13.01], [-2.52, 15.13, 13.36], [-5.04, 17.65, 16.68], [-2.52, 15.13, 17.03], [-5.04, 17.65, 19.12], [-5.05, 15.12, 19.99], [-2.52, 17.64, 19.99], [-2.52, 15.12, 20.95], [-5.12, 17.54, 22.97], [-2.51, 15.11, 23.33], [0.0, 2.52, 6.76], [-7.56, 10.09, 7.08], [0.0, 2.53, 9.14], [5.04, 10.08, 10.05], [-7.57, 12.6, 10.04], [-7.56, 10.08, 10.92], [0.0, 2.52, 13.01], [-7.56, 10.08, 13.36], [0.0, 2.52, 16.68], [-7.56, 10.08, 17.03], [0.0, 2.52, 19.12], [-5.04, 20.16, 19.94], [-7.57, 12.56, 19.98], [-7.61, 10.04, 20.96], [-0.08, 2.47, 23.02], [-7.72, 10.03, 23.35], [0.0, 7.57, 6.76], [-7.56, 15.13, 7.08], [0.0, 7.57, 9.14], [-0.01, 5.04, 10.05], [2.51, 7.56, 10.04], [2.52, 5.04, 10.92], [0.0, 7.56, 13.01], [2.52, 5.04, 13.36], [0.0, 7.56, 16.68], [2.52, 5.04, 17.03], [0.0, 7.56, 19.12], [0.01, 5.04, 19.9], [2.52, 7.53, 19.94], [2.49, 4.98, 20.87], [0.07, 7.58, 22.96], [2.39, 4.97, 23.21], [0.0, 12.61, 6.76], [2.52, 10.09, 7.08], [0.0, 12.61, 9.14], [-0.01, 10.08, 10.05], [2.51, 12.6, 10.04], [2.52, 10.08, 10.92], [-0.0, 12.6, 13.01], [2.52, 10.08, 13.36], [-0.0, 12.6, 16.68], [2.52, 10.08, 17.03], [-0.0, 12.6, 19.12], [-0.0, 10.08, 19.91], [-2.52, 2.54, 19.95], [2.51, 10.08, 20.81], [0.11, 12.7, 23.05], [2.5, 10.06, 23.13], [3.07, 8.11, 49.24], [0.75, 7.41, 47.12], [3.8, 10.44, 47.13], [-4.58, 18.83, 45.58], [1.43, 9.75, 45.56], [3.14, 8.06, 44.0], [-8.96, 11.09, 44.0], [3.81, 10.42, 41.63], [0.79, 7.4, 41.63], [1.45, 9.75, 39.26], [-4.6, 18.83, 39.26], [-8.96, 11.09, 37.71], [3.14, 8.07, 37.71], [3.82, 10.41, 36.17], [0.79, 7.39, 36.17], [-4.59, 18.82, 33.8], [1.46, 9.75, 33.8], [3.14, 8.02, 31.42], [-0.84, 9.03, 31.44], [0.8, 7.34, 29.78], [3.88, 10.38, 29.87], [-4.48, 18.79, 28.32], [2.52, 5.63, 28.29], [3.3, 7.93, 26.23], [-6.01, 14.16, 49.24], [-8.32, 13.46, 47.12], [-5.28, 16.49, 47.13], [-3.58, 14.8, 45.58], [2.44, 5.71, 45.56], [-5.93, 14.11, 44.0], [-2.91, 17.14, 44.0], [-5.26, 16.47, 41.63], [-8.29, 13.45, 41.63], [2.46, 5.72, 39.26], [-3.59, 14.8, 39.26], [-2.91, 17.14, 37.71], [-5.94, 14.12, 37.71], [-5.26, 16.46, 36.17], [-8.28, 13.44, 36.17], [-3.58, 14.79, 33.8], [2.47, 5.71, 33.8], [-5.9, 14.09, 31.44], [0.16, 5.04, 31.45], [-8.26, 13.4, 29.86], [-5.19, 16.44, 29.86], [-3.45, 14.75, 28.33], [-6.57, 11.68, 28.35], [-5.71, 13.95, 26.29], [-5.0, 10.12, 49.24], [-7.31, 9.43, 47.12], [-4.27, 12.46, 47.13], [-2.57, 10.76, 45.58], [-6.64, 11.76, 45.56], [-4.92, 10.08, 44.0], [-1.9, 13.1, 44.0], [-4.26, 12.44, 41.63], [-7.28, 9.41, 41.63], [-6.62, 11.77, 39.26], [-2.58, 10.76, 39.26], [-1.9, 13.11, 37.71], [-4.93, 10.08, 37.71], [-4.25, 12.43, 36.17], [-7.28, 9.4, 36.17], [-2.58, 10.76, 33.8], [-6.61, 11.76, 33.8], [-4.88, 10.06, 31.48], [-8.94, 11.07, 31.49], [-7.27, 9.38, 29.91], [-4.18, 12.39, 29.87], [-2.52, 10.69, 28.29], [-5.58, 7.69, 28.44], [-4.91, 9.93, 26.23], [-3.99, 6.09, 49.24], [-1.26, 15.48, 47.12], [-3.26, 8.42, 47.13], [-1.56, 6.73, 45.58], [-5.63, 7.73, 45.56], [-3.91, 6.04, 44.0], [-0.89, 9.07, 44.0], [-3.25, 8.4, 41.63], [-1.23, 15.46, 41.63], [-5.61, 7.74, 39.26], [-1.57, 6.73, 39.26], [-0.9, 9.08, 37.71], [-3.92, 6.05, 37.71], [-3.24, 8.4, 36.17], [-1.23, 15.45, 36.17], [-1.57, 6.72, 33.8], [-5.6, 7.73, 33.8], [-3.88, 6.02, 31.49], [-2.89, 17.11, 31.5], [-1.2, 15.41, 29.92], [-3.17, 8.36, 29.88], [-1.55, 6.64, 28.28], [0.49, 13.72, 28.38], [-4.11, 6.0, 26.28], [2.06, 12.14, 49.24], [-0.25, 11.45, 47.12], [-2.25, 4.39, 47.13], [-0.55, 2.7, 45.58], [0.42, 13.78, 45.56], [2.14, 12.09, 44.0], [0.12, 5.04, 44.0], [-2.24, 4.37, 41.63], [-0.22, 11.43, 41.63], [0.44, 13.79, 39.26], [-0.57, 2.7, 39.26], [0.11, 5.04, 37.71], [2.13, 12.1, 37.71], [-2.23, 4.36, 36.17], [-0.22, 11.42, 36.17], [-0.56, 2.69, 33.8], [0.45, 13.78, 33.8], [2.15, 12.05, 31.46], [-1.87, 13.05, 31.47], [-0.2, 11.37, 29.83], [-2.17, 4.33, 29.89], [-0.47, 2.63, 28.37], [1.52, 9.71, 28.28], [2.27, 12.17, 26.21]], "relaxed_positions_A": [[-5.04, 7.57, 6.76], [-2.52, 5.04, 7.08], [-5.04, 7.57, 9.14], [-0.01, 15.13, 10.05], [-2.53, 7.56, 10.04], [-2.52, 5.04, 10.92], [-5.04, 7.56, 13.01], [-2.52, 5.04, 13.36], [-5.04, 7.56, 16.68], [-2.52, 5.04, 17.03], [-5.04, 7.56, 19.12], [-5.04, 5.05, 20.04], [-2.51, 7.6, 20.01], [-2.5, 5.08, 20.88], [-4.99, 7.6, 23.02], [-2.38, 5.08, 23.24], [-5.04, 12.61, 6.76], [-2.52, 10.09, 7.08], [-5.04, 12.61, 9.14], [-5.05, 10.08, 10.05], [-2.53, 12.6, 10.04], [-2.52, 10.08, 10.92], [-5.04, 12.6, 13.01], [-2.52, 10.08, 13.36], [-5.04, 12.6, 16.68], [-2.52, 10.08, 17.03], [-5.04, 12.6, 19.12], [-5.03, 10.08, 20.09], [-2.52, 12.61, 20.04], [-2.48, 10.12, 20.97], [-5.06, 12.54, 22.99], [-2.36, 10.12, 23.37], [-5.04, 17.65, 6.76], [-2.52, 15.13, 7.08], [-5.04, 17.65, 9.14], [-5.05, 15.13, 10.05], [-2.53, 17.65, 10.04], [-2.52, 15.13, 10.92], [-5.04, 17.65, 13.01], [-2.52, 15.13, 13.36], [-5.04, 17.65, 16.68], [-2.52, 15.13, 17.03], [-5.04, 17.65, 19.12], [-5.04, 15.12, 20.05], [-2.52, 17.63, 20.04], [-2.51, 15.12, 21.0], [-5.11, 17.56, 22.94], [-2.5, 15.12, 23.41], [0.0, 2.52, 6.76], [-7.56, 10.09, 7.08], [0.0, 2.53, 9.14], [5.04, 10.08, 10.05], [-7.57, 12.6, 10.04], [-7.56, 10.08, 10.92], [0.0, 2.52, 13.01], [-7.56, 10.08, 13.36], [0.0, 2.52, 16.68], [-7.56, 10.08, 17.03], [0.0, 2.52, 19.12], [-5.04, 20.16, 19.98], [-7.56, 12.56, 20.02], [-7.58, 10.04, 20.98], [-0.06, 2.47, 22.9], [-7.69, 10.04, 23.38], [0.0, 7.57, 6.76], [-7.56, 15.13, 7.08], [0.0, 7.57, 9.14], [-0.01, 5.04, 10.05], [2.51, 7.56, 10.04], [2.52, 5.04, 10.92], [0.0, 7.56, 13.01], [2.52, 5.04, 13.36], [0.0, 7.56, 16.68], [2.52, 5.04, 17.03], [0.0, 7.56, 19.12], [0.01, 5.04, 19.95], [2.52, 7.53, 19.99], [2.51, 4.99, 20.91], [0.06, 7.57, 22.87], [2.4, 4.99, 23.28], [0.0, 12.61, 6.76], [2.52, 10.09, 7.08], [0.0, 12.61, 9.14], [-0.01, 10.08, 10.05], [2.51, 12.6, 10.04], [2.52, 10.08, 10.92], [0.0, 12.6, 13.01], [2.52, 10.08, 13.36], [0.0, 12.6, 16.68], [2.52, 10.08, 17.03], [0.0, 12.6, 19.12], [0.0, 10.08, 19.97], [-2.52, 2.53, 19.99], [2.52, 10.07, 20.85], [0.1, 12.67, 22.96], [2.5, 10.06, 23.19], [3.06, 8.11, 49.24], [0.75, 7.42, 47.12], [3.79, 10.45, 47.13], [-4.59, 18.84, 45.58], [1.42, 9.76, 45.56], [3.14, 8.07, 43.99], [-8.96, 11.09, 43.99], [3.8, 10.43, 41.63], [0.78, 7.4, 41.63], [1.44, 9.76, 39.26], [-4.61, 18.84, 39.26], [-8.97, 11.1, 37.71], [3.13, 8.07, 37.71], [3.81, 10.42, 36.17], [0.78, 7.4, 36.17], [-4.6, 18.83, 33.8], [1.45, 9.75, 33.8], [3.13, 8.03, 31.37], [-0.85, 9.05, 31.38], [0.79, 7.35, 29.79], [3.87, 10.39, 29.86], [-4.49, 18.79, 28.34], [2.51, 5.63, 28.29], [3.32, 7.94, 26.29], [-6.02, 14.16, 49.24], [-8.33, 13.47, 47.12], [-5.29, 16.5, 47.13], [-3.58, 14.8, 45.58], [2.43, 5.72, 45.56], [-5.94, 14.12, 43.99], [-2.91, 17.14, 43.99], [-5.27, 16.48, 41.63], [-8.3, 13.45, 41.63], [2.45, 5.73, 39.26], [-3.6, 14.8, 39.26], [-2.92, 17.15, 37.71], [-5.94, 14.12, 37.71], [-5.27, 16.47, 36.17], [-8.29, 13.45, 36.17], [-3.59, 14.8, 33.8], [2.46, 5.72, 33.8], [-5.91, 14.09, 31.39], [0.15, 5.05, 31.4], [-8.28, 13.4, 29.87], [-5.2, 16.44, 29.87], [-3.47, 14.76, 28.33], [-6.59, 11.69, 28.36], [-5.72, 13.94, 26.34], [-5.01, 10.13, 49.24], [-7.32, 9.44, 47.12], [-4.28, 12.46, 47.13], [-2.58, 10.77, 45.58], [-6.65, 11.77, 45.56], [-4.93, 10.08, 43.99], [-1.9, 13.11, 43.99], [-4.26, 12.44, 41.63], [-7.29, 9.42, 41.63], [-6.62, 11.78, 39.26], [-2.59, 10.77, 39.26], [-1.91, 13.12, 37.71], [-4.94, 10.09, 37.71], [-4.26, 12.44, 36.17], [-7.28, 9.41, 36.17], [-2.58, 10.76, 33.8], [-6.62, 11.77, 33.8], [-4.89, 10.07, 31.42], [-8.95, 11.09, 31.44], [-7.28, 9.38, 29.92], [-4.19, 12.4, 29.88], [-2.52, 10.7, 28.27], [-5.61, 7.69, 28.42], [-4.92, 9.95, 26.3], [-4.0, 6.1, 49.24], [-1.27, 15.49, 47.12], [-3.27, 8.43, 47.13], [-1.57, 6.74, 45.58], [-5.64, 7.74, 45.56], [-3.92, 6.05, 43.99], [-0.9, 9.08, 43.99], [-3.26, 8.41, 41.63], [-1.24, 15.47, 41.63], [-5.62, 7.74, 39.26], [-1.58, 6.74, 39.26], [-0.9, 9.08, 37.71], [-3.93, 6.06, 37.71], [-3.25, 8.4, 36.17], [-1.23, 15.46, 36.17], [-1.57, 6.73, 33.8], [-5.61, 7.74, 33.8], [-3.89, 6.03, 31.43], [-2.9, 17.12, 31.45], [-1.21, 15.42, 29.93], [-3.19, 8.37, 29.87], [-1.55, 6.66, 28.28], [0.47, 13.74, 28.38], [-4.07, 6.02, 26.34], [2.05, 12.15, 49.24], [-0.26, 11.45, 47.12], [-2.26, 4.4, 47.13], [-0.56, 2.7, 45.58], [0.41, 13.79, 45.56], [2.13, 12.1, 43.99], [0.11, 5.04, 43.99], [-2.25, 4.38, 41.63], [-0.23, 11.44, 41.63], [0.43, 13.79, 39.26], [-0.57, 2.7, 39.26], [0.11, 5.05, 37.71], [2.12, 12.11, 37.71], [-2.24, 4.37, 36.17], [-0.22, 11.43, 36.17], [-0.57, 2.7, 33.8], [0.44, 13.79, 33.8], [2.14, 12.06, 31.4], [-1.87, 13.06, 31.42], [-0.21, 11.37, 29.84], [-2.18, 4.34, 29.88], [-0.49, 2.65, 28.35], [1.51, 9.71, 28.27], [2.22, 12.16, 26.29]], "largest_force_eV_per_A": 0.024}, "notes_on_the_results": {"warnings": ["RbHoSe₂'s bare levels, and so the dipole, are those of its partly filled plane, and may be far from a real surface's. So may the line-up, where the crystals hardly bond."]}, "run_times": ["structure search with the learned potential PET-MAD and D3 (216 atoms): 213 s on 16 vCPUs (AMD EPYC).", "r²SCAN+rVV10 potentials and edges of a bulk crystal in our DFT code, 2 runs (4 to 8 atoms): 6 s each on 16 vCPUs (AMD EPYC).", "HSE06 band edges of a bulk crystal in our DFT code (8 atoms): 8 s on 16 vCPUs (AMD EPYC).", "HSE06 band edges of a bulk crystal in our DFT code (4 atoms): 20 s on 16 vCPUs (AMD EPYC).", "r²SCAN+rVV10 relaxation of a slab in our DFT code, 3 runs (96 to 216 atoms): 94 to 1,356 s each on 16 vCPUs (AMD EPYC, Intel Xeon).", "r²SCAN+rVV10 single point of a slab in our DFT code, 3 runs (96 to 216 atoms): 91 to 409 s each on 16 vCPUs (AMD EPYC, Intel Xeon)."]}